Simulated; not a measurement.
{"formula": "MgAu2Al", "space_group": "P6_3/mmc", "property": "plasma frequency and Fermi velocity", "method": {"name": "r²SCAN", "program": "The DFT code and BoltzTraP2 26.3.1", "known_error": "In our tests on 28 metals, its plasma frequencies missed the measured ones by 13% in the median and were mostly too high, most of all in the magnets Fe and FeSn, at 1.7 and 2.6 times the measured."}, "notes": ["BoltzTraP2 interpolated the bands from 288 irreducible k-points. The sums over the Fermi surface are at 300 K, without spin–orbit coupling. The plasma frequency is Drude's, unscreened. All electrons are taken to have one mean free path λ, which isn't calculated. Correlations that make electrons heavier are left out."], "caution": "The crystal's structure or ground state is in some doubt; see the notes after the results.", "structure": {"cell": {"a": 4.372, "c": 8.63}, "sites": [["Mg", "2c", "1/3", "2/3", 0.25], ["Au", "4f", "1/3", "2/3", 0.5869], ["Al", "2a", 0, 0, 0]], "relaxed_in": "r²SCAN", "starting_structure": "a guess, made by putting other elements into another crystal's structure, and relaxing or resizing it with learned potentials"}, "values": {"plasma_frequency_eV": 6.5, "rms_fermi_velocity_1e5_m_per_s": 12.0, "resistivity_times_mean_free_path_1e-16_ohm_m2": 14.3, "lowest_plasma_frequency_eV": 5.01, "highest_plasma_frequency_eV": 7.14, "resistivity_times_mean_free_path_along_best_axis_1e-16_ohm_m2": 12.1, "resistivity_times_mean_free_path_along_worst_axis_1e-16_ohm_m2": 22.4}, "ground_state": {"method": "r²SCAN", "program": "dft", "energy_above_hull_meV_per_atom": 0, "magnetic_order": "none"}, "notes_on_the_results": {"notes": ["The plasma frequency is 7.14 eV in the ab plane and 5.01 along c, with a root mean square of 6.50. On their own k-mesh, these sums have 0.20 states per eV and atom at the Fermi level.", "The resistivity times λ is 12.1 × 10⁻¹⁶ Ω m² in the ab plane and 22.4 along c, with a harmonic mean of 14.3.", "The remaining notes are on the crystal's structure and ground state.", "Learned potentials relaxed some other structures of this formula and put them higher, and DFT didn't calculate them, so one may still be lower."]}, "run_times": {"this_property": ["r²SCAN single point with band energies, 2 runs (8 atoms, 405 k-points): 18 s (bands at 64 k-points) and 36 s (bands at 135 k-points) on 4 vCPUs (AMD EPYC).", "r²SCAN single point with band energies, 3 runs (8 atoms, 405 k-points): from 10 s (bands at 288 k-points) to 13 s (bands at 320 k-points) on 16 vCPUs (AMD EPYC), summing to 35 s.", "BoltzTraP2, band interpolation and Boltzmann transport, 3 runs (8 atoms, 6 bands): from 10 s (288 irreducible k-points) to 13 s (135 irreducible k-points) on 4 vCPUs (AMD EPYC), summing to 35 s.", "Together these used 15 vCPU-minutes."]}}